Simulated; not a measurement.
{"formula": "Mg2Ni2Al", "space_group": "Immm", "property": "plasma frequency and Fermi velocity", "method": {"name": "r²SCAN", "program": "The DFT code and BoltzTraP2 26.3.1", "known_error": "In our tests on 28 metals, its plasma frequencies missed the measured ones by 13% in the median and were mostly too high, most of all in the magnets Fe and FeSn, at 1.7 and 2.6 times the measured."}, "notes": ["BoltzTraP2 interpolated the bands from 1106 irreducible k-points. The sums over the Fermi surface are at 300 K, without spin–orbit coupling. The plasma frequency is Drude's, unscreened. All electrons are taken to have one mean free path λ, which isn't calculated. Correlations that make electrons heavier are left out."], "structure": {"cell": {"a": 3.836, "b": 5.108, "c": 7.711}, "sites": [["Mg", "4i", 0, 0, 0.3017], ["Ni", "4g", 0, 0.2662, 0], ["Al", "2b", 0, 0.5, 0.5]], "relaxed_in": "r²SCAN", "starting_structure": "a guess, made by putting other elements into a known structure and scaling its cell"}, "values": {"plasma_frequency_eV": 5.96, "rms_fermi_velocity_1e5_m_per_s": 6.98, "resistivity_times_mean_free_path_1e-16_ohm_m2": 10.3, "lowest_plasma_frequency_eV": 4.56, "highest_plasma_frequency_eV": 7.31, "resistivity_times_mean_free_path_along_best_axis_1e-16_ohm_m2": 7.11, "resistivity_times_mean_free_path_along_worst_axis_1e-16_ohm_m2": 16.0}, "ground_state": {"method": "r²SCAN", "program": "dft", "energy_above_hull_meV_per_atom": 90, "magnetic_order": "none"}, "notes_on_the_results": {"notes": ["The plasma frequency is 7.31 eV along a, 5.68 along c and 4.56 along b, with a root mean square of 5.96. On their own k-mesh, these sums have 0.42 states per eV and atom at the Fermi level.", "The resistivity times λ is 7.11 × 10⁻¹⁶ Ω m² along a, 11.3 along c and 16.0 along b, with a harmonic mean of 10.3."]}, "run_times": {"this_property": ["r²SCAN single point with band energies, 4 runs (5 atoms, 576 k-points): from 9 s to 15 s (both of those: bands at 320 k-points) on 4 vCPUs (AMD EPYC), summing to 49 s.", "r²SCAN single point with band energies (5 atoms, 576 k-points, bands at 1,106 k-points): 7 s on 16 vCPUs (AMD EPYC).", "BoltzTraP2, band interpolation and Boltzmann transport, 3 runs (5 atoms, 3 bands): from 11 s (188 irreducible k-points) to 12 s (497 irreducible k-points) on 4 vCPUs (AMD EPYC), summing to 34 s.", "Together these used 7.4 vCPU-minutes."]}}